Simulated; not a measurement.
{"film": "amorphous In–Sn oxide (In:Sn = 5:1)", "defect": "an oxygen vacancy", "series": "Oxygen vacancies in amorphous In–Sn oxide (In:Sn = 5:1), from site to site", "method": "Plane-wave PAW DFT in our DFT code, at the one k-point (¼, ¼, ¼) and at the film's own fixed lattice. r²SCAN found the structures, with the middle of a smooth cutoff at 330 eV in the searches and then at 540 eV. HSE06, DD-PBE0 and HISS are single points at those structures, at 510 eV. DD-PBE0 has 1/ε∞ = 0.242 of exact exchange, by the film's calculated ε∞, and HISS is a double range-separated hybrid. An even number of electrons was relaxed without spin, and then tested for a lower magnetic state in r²SCAN, but in the hybrids only at saddles with a narrow gap. \"HSE06, relaxed\" is no single point, but has each structure converged again in HSE06. At each charge DFT relaxed starting structures about the site, and for a full shell that stayed there a learned potential proposed more. The lowest form at the site was taken, which needn't be the lowest in the cell. Where hops were searched, it then settled, step by step, into any lower minimum that it reaches with its electrons kept, either over less than 0.2 eV or, if that minimum is no hop away, by a way no higher than its lowest hop. Values are for the settled form unless they say otherwise. A vacancy lies at that O site of the perfect film which is left over when all O are matched to those by the least movement, so it can move while trapped electrons stay on some of the same metals. An ionised one often settles at another site, and its main level then includes that move. Annealing, which wasn't done, would let an ionised one find lower sites and the glass close up further about it, and so raise its levels. Where no other start held two electrons, some moved metals or an O by 1 to 3 Å to make room for them, and how fast such a form arises is unknown. A hop moves an O or H by over 1.5 Å to another site, or changes what an H is bonded to. It keeps any trapped electrons at every minimum and saddle on its way, and in r²SCAN has a barrier back of at least 0.15 eV. Its barrier is r²SCAN's highest saddle over the start, with no zero-point energy or correction for images. Where it has several, those within 0.1 eV of that one were tested too, and some lower ones, as where its prefactor is large. Its rate adds the waiting time over any of them that lengthens the wait by a quarter or more in some method. An untested one may still be the slowest. A rate is along that one way, and counts no time in any minimum but the start. A hop's end may fall further. A single hop may be undone, so these aren't the activation energies of diffusion. Climbing-image nudged elastic bands (NEBs) ran towards the likeliest neighbouring minima. A saddle was sought at each hump, and any that converged was relaxed down both sides, until saddles, or NEBs with no hump, joined the two ends, or a few rounds had run. The lowest hops found are given, with each sort of end in turn. Rates are from harmonic transition-state theory with quantum modes and no thermal expansion, times Skodje and Truhlar's tunnelling factor for a parabolic barrier. A prefactor is one saddle's rate divided by exp(−barrier/kT), so it includes the zero-point energy, which the barrier leaves out. Every method's rate has r²SCAN's prefactor, in which any other mode within 15 cm⁻¹ of zero counts as 15. The modes are the whole cell's, at the lower cutoff. Structures and charges are r²SCAN's. A metal counts as bonded to O and to H within 2.65 and 2.45 Å for In and 2.6 and 2.35 Å for Sn. A bond to O is broken or made if it passes that by 0.15 Å on both sides. Coordinates are in Å from the O, the vacant site, the H or the middle of two H.", "film's_making": "The film is modelled by 6 cubic and periodic cells of 155 atoms, with no surface and no hydrogen of their own. They're fully oxidised (In at +3, Sn at +4), so no cation dopes them, and they have no carriers. A learned potential cooled each from a melt, at 30 K/ps from 1,900 to 700 K, at no pressure. Its cations began mixed at random, and cells so small can't show whether they would separate. 3 more of this film's cells were dropped for beginning to crystallise. r²SCAN relaxed the cells to zero pressure, though a cube keeps a shear stress, mostly of 1 to 2 GPa, and aged them: it put a vacancy (neutral, and +2) or a proton at each O, or a hydride beside each metal atom, relaxed, undid that and relaxed again, and kept forms that were over 0.04 eV lower with no O–O or metal–metal bond. A wider search can still find lower ones. A sputtered or ALD film isn't made so, and its structure may differ.", "known_errors": "A random sample of defects was repeated, across some tens of amorphous oxides of In or Sn with various other cations. At the same structures, 55 r²SCAN barriers differed in VASP by 0.04 eV (root mean square; 5% of their mean). Against the RPA at the same structures, 227 barriers differed by 14% of their mean in r²SCAN, 8% in HSE06, 7% in DD-PBE0 and 18% in HISS (root mean squares). On average r²SCAN's were 7% lower, and HISS's 7% higher. The following tests are of the same methods in amorphous In–Ga–Zn oxides, and not in this film. At 34 sites r²SCAN's search was repeated with twice the effort and another seed. Of their 50 lowest barriers, 37 stayed within 0.05 eV. The rest moved by a median of 24%, and three several-fold, mostly as the defect began in another form. At the full cutoff and with opposite finite differences, 12 hops' r²SCAN prefactors moved by 0.08 of a decade (root mean square; 20%), but the harmonic approximation itself wasn't tested. Converged again in cells eight times as large, in r²SCAN at the lower cutoff, 61 barriers moved by 0.10 eV (root mean square; 12% of their mean), and most where the defect rearranges the film widely. Nine more had saddles whose filled level lay over r²SCAN's conduction edge or within 0.3 eV of it, and at least four of those ionised. Even with their electrons kept at the defect, the nine fell by 25% on average (17% in HSE06 at those structures), and two by over 75%. ", "lab_check": "Nothing that this method gives for defects in this film has been checked against measurements. Against six measured amorphous oxides with Sn or Mg, HSE06's gaps were on average 31% too narrow, and HISS's and DD-PBE0's 12 and 15% off (root mean squares). What follows is of the same method in oxides of In, Ga and Zn alone. We found no measured barrier or rate that is known to be this defect's, so these values are unchecked. Models of films' anneals and transistors' drift that were built on like calculations have missed their tests against measurements.", "cell": {"atoms": "In50 Sn10 O95", "side_Å": 12.66, "film's_density_g/cm³": 6.92}, "site": "cell 5, site 128 (In2Sn), an O that was chosen at random, apart from its cell's others", "charges": [{"charge": "+2", "start": {"vacant_O_site_in_the_perfect_film,_which_isn't_the_chosen_one": {"its_metals_(and_how_many_O_each_has)": "Sn at 2.06 Å (6 O), In at 2.21 Å (6 O), In at 2.32 Å (6 O), In at 2.33 Å (7 O)", "Bader_charge_e": -1.28, "electron's_potential_energy_over_the_mean_at_O_eV": -0.31}}, "search": "29 relaxations at neighbouring places, 40 NEBs and 42 saddles", "hops": [{"hop": "the vacancy moves", "saddles_on_the_way": 4, "film's_change": {"furthest_move": "O by 2.05 Å", "move_over_0.5_Å": "15 O and 2 In", "bonds_broken": "6 In–O and 2 Sn–O", "bonds_made": "7 In–O and 3 Sn–O"}, "saddle": {"its_unstable_mode_moves_most": "O", "moving_O's_metals": "Sn at 2.02 Å (5 O), In at 2.10 Å (5 O)", "atoms_within_3.5_Å_of_the_moving_O_xyz": "O 0.00 0.00 0.00; Sn -0.63 -0.12 -1.91; In 1.68 1.25 -0.18; O 1.27 0.74 -2.22; O -2.28 -0.94 -1.10; In -2.50 -0.50 1.00; In 0.07 0.79 2.69; In 1.01 -2.55 -0.67; O -1.05 -0.84 2.51; O -1.86 1.61 1.86; O 1.55 2.00 1.77; O 0.45 -1.71 -2.56; O 1.64 -2.46 1.29; O 0.04 3.36 0.05; O -0.80 -3.27 0.34; O 3.38 0.16 0.40", "imaginary_wavenumber_cm⁻¹": 63}, "end": {"metals_about_the_emptied_site": "In2Sn"}, "end_over_the_start_eV": {"r²SCAN": 0.2, "HSE06": 0.3, "DD-PBE0": 0.29, "HISS": 0.4, "HSE06, relaxed": 0.29}, "barrier_eV": {"r²SCAN": 0.53, "HSE06": 0.56, "DD-PBE0": 0.55, "HISS": 0.64, "HSE06, relaxed": 0.54}, "barrier's_range_across_methods": {"eV": 0.11, "percent_of_their_mean": 20}, "zero-point_change_eV": -0.01, "other_saddles_that_slow_it": [{"over_r²SCAN's_highest_eV": {"r²SCAN": 0.0, "HSE06": -0.01, "DD-PBE0": -0.01, "HISS": -0.01}, "imaginary_wavenumber_cm⁻¹": 53, "zero-point_change_eV": -0.01, "prefactor_THz": {"100 °C": 2.3, "250 °C": 2.3, "400 °C": 2.2}}], "rates": {"100 °C": {"prefactor_THz": 2.9, "log10_of_the_rate_per_second": {"r²SCAN": 4.9, "HSE06": 4.7, "DD-PBE0": 4.7, "HISS": 3.5, "HSE06, relaxed": 4.9}, "range_in_decades": 1.4}, "250 °C": {"prefactor_THz": 2.8, "log10_of_the_rate_per_second": {"r²SCAN": 7.0, "HSE06": 6.8, "DD-PBE0": 6.8, "HISS": 6.0, "HSE06, relaxed": 7.0}, "range_in_decades": 1.0}, "400 °C": {"prefactor_THz": 2.8, "log10_of_the_rate_per_second": {"r²SCAN": 8.1, "HSE06": 8.0, "DD-PBE0": 8.0, "HISS": 7.3, "HSE06, relaxed": 8.1}, "range_in_decades": 0.8}}, "notes": ["Its rates count the other saddle given too, while the barrier and the prefactor beside them are those of r²SCAN's highest alone. A height over it is from single points at both saddles, as the search left them, with spin tested only at a narrow gap. Relaxed HSE06 takes HSE06's."]}, {"hop": "the vacancy moves", "saddles_on_the_way": 3, "at_the_highest": "a rearrangement on the way", "film's_change": {"furthest_move": "O by 1.52 Å", "move_over_0.5_Å": "12 O, 2 Sn and 1 In", "bonds_broken": "7 In–O and 2 Sn–O", "bonds_made": "4 In–O and 4 Sn–O"}, "saddle": {"its_unstable_mode_moves_most": "O", "moving_O's_metals": "In at 2.07 Å (6 O), In at 2.08 Å (5 O), In at 2.11 Å (6 O)", "atoms_within_3.5_Å_of_the_moving_O_xyz": "O 0.00 0.00 0.00; In -1.60 0.32 1.28; In -0.14 -0.20 -2.06; In 1.72 0.28 1.19; O 1.80 2.02 -0.24; O 0.12 0.93 2.65; Sn -0.16 2.83 -0.48; O 1.95 -0.41 -2.10; O -1.25 -1.72 1.98; O -0.87 -2.60 -1.06; In 0.10 -2.86 0.77; O -2.05 2.14 0.06; O -0.31 1.98 -2.25; O -2.32 -0.35 -1.96; O 1.56 -1.77 1.96", "imaginary_wavenumber_cm⁻¹": 66}, "end": {"metals_about_the_emptied_site": "InSn2"}, "end_over_the_start_eV": {"r²SCAN": 0.31, "HSE06": 0.38, "DD-PBE0": 0.37, "HISS": 0.46, "HSE06, relaxed": 0.34}, "barrier_eV": {"r²SCAN": 0.77, "HSE06": 0.91, "DD-PBE0": 0.9, "HISS": 1.08, "HSE06, relaxed": 0.89}, "barrier's_range_across_methods": {"eV": 0.31, "percent_of_their_mean": 34}, "zero-point_change_eV": -0.06, "other_saddles_that_slow_it": [{"over_r²SCAN's_highest_eV": {"r²SCAN": -0.08, "HSE06": -0.09, "DD-PBE0": -0.09, "HISS": -0.05}, "imaginary_wavenumber_cm⁻¹": 73, "zero-point_change_eV": -0.06, "prefactor_THz": {"100 °C": 150.0, "250 °C": 130.0, "400 °C": 120.0}}], "rates": {"100 °C": {"prefactor_THz": 220.0, "log10_of_the_rate_per_second": {"r²SCAN": 3.9, "HSE06": 2.1, "DD-PBE0": 2.2, "HISS": -0.4, "HSE06, relaxed": 2.3}, "range_in_decades": 4.3}, "250 °C": {"prefactor_THz": 190.0, "log10_of_the_rate_per_second": {"r²SCAN": 6.7, "HSE06": 5.4, "DD-PBE0": 5.5, "HISS": 3.7, "HSE06, relaxed": 5.7}, "range_in_decades": 3.1}, "400 °C": {"prefactor_THz": 170.0, "log10_of_the_rate_per_second": {"r²SCAN": 8.3, "HSE06": 7.3, "DD-PBE0": 7.4, "HISS": 5.9, "HSE06, relaxed": 7.5}, "range_in_decades": 2.4}}, "notes": ["Its rates count the other saddle given too, while the barrier and the prefactor beside them are those of r²SCAN's highest alone. A height over it is from single points at both saddles, as the search left them, with spin tested only at a narrow gap. Relaxed HSE06 takes HSE06's."]}, {"hop": "the vacancy moves", "saddles_on_the_way": 3, "at_the_highest": "a rearrangement on the way", "film's_change": {"furthest_move": "O by 2.04 Å", "move_over_0.5_Å": "13 O and 2 Sn", "bonds_broken": "6 In–O and 2 Sn–O", "bonds_made": "6 In–O and 4 Sn–O"}, "saddle": {"its_unstable_mode_moves_most": "O", "moving_O's_metals": "In at 1.99 Å (6 O), In at 2.02 Å (5 O)", "atoms_within_3.5_Å_of_the_moving_O_xyz": "O 0.00 0.00 0.00; In 1.14 1.63 0.12; In -1.85 -0.80 0.14; O -1.09 -1.88 -1.59; O 1.27 1.04 -2.26; O 0.89 -2.58 0.74; O 2.86 0.14 0.05; In -0.30 -0.17 -2.86; Sn 2.23 -1.31 1.39; O -0.59 2.82 0.69; O -2.68 1.08 0.88; O -2.14 0.57 -2.16; In -1.93 2.26 -0.91; O 0.99 -0.63 2.93; O -1.75 -1.90 2.00; In 0.67 -3.04 -1.31", "imaginary_wavenumber_cm⁻¹": 122}, "end": {"metals_about_the_emptied_site": "In2Sn"}, "end_over_the_start_eV": {"r²SCAN": 0.61, "HSE06": 0.73, "DD-PBE0": 0.72, "HISS": 0.98, "HSE06, relaxed": 0.71}, "barrier_eV": {"r²SCAN": 0.91, "HSE06": 1.02, "DD-PBE0": 1.01, "HISS": 1.24, "HSE06, relaxed": 1.0}, "barrier's_range_across_methods": {"eV": 0.33, "percent_of_their_mean": 32}, "zero-point_change_eV": -0.05, "rates": {"100 °C": {"prefactor_THz": 24.0, "log10_of_the_rate_per_second": {"r²SCAN": 1.1, "HSE06": -0.4, "DD-PBE0": -0.3, "HISS": -3.4, "HSE06, relaxed": -0.2}, "range_in_decades": 4.4}, "250 °C": {"prefactor_THz": 20.0, "log10_of_the_rate_per_second": {"r²SCAN": 4.6, "HSE06": 3.5, "DD-PBE0": 3.6, "HISS": 1.4, "HSE06, relaxed": 3.6}, "range_in_decades": 3.2}, "400 °C": {"prefactor_THz": 19.0, "log10_of_the_rate_per_second": {"r²SCAN": 6.5, "HSE06": 5.6, "DD-PBE0": 5.7, "HISS": 4.0, "HSE06, relaxed": 5.8}, "range_in_decades": 2.5}}}]}, {"charge": "0", "start": {"vacant_O_site_in_the_perfect_film": {"its_metals_(and_how_many_O_each_has)": "Sn at 1.95 Å (6 O), In at 2.13 Å (6 O), In at 2.17 Å (6 O)", "Bader_charge_e": -1.3, "electron's_potential_energy_over_the_mean_at_O_eV": 0.07}, "trapped_electrons": {"of_the_highest_filled_level": "Sn with 4 O has 29% (and gains 1.01 e)"}}, "search": "13 relaxations at neighbouring places, 5 NEBs and 7 saddles", "ionising": "It can give electrons to the conduction band. In r²SCAN the lowest such way found has its top 0.06 eV over the start. That is only an upper bound, and has no rate, since the band lies well over its true edge at this k-point. That way is lower than any hop that was found at this charge, so in r²SCAN it would probably ionise first.", "hops": [{"hop": "the vacancy moves", "saddles_on_the_way": 2, "film's_change": {"furthest_move": "O by 3.12 Å", "move_over_0.5_Å": "2 O, 1 In and 1 Sn", "bonds_broken": "5 In–O and 1 Sn–O", "bonds_made": "4 In–O and 2 Sn–O"}, "saddle": {"its_unstable_mode_moves_most": "O", "moving_O's_metals": "Sn at 2.18 Å (5 O), In at 2.23 Å (6 O), Sn at 2.26 Å (5 O), In at 2.39 Å (6 O)", "atoms_within_3.5_Å_of_the_moving_O_xyz": "O 0.00 0.00 0.00; Sn -0.24 0.44 2.13; In -1.73 0.42 -1.35; Sn 2.25 0.02 -0.20; In -0.04 -2.39 0.16; O 1.65 1.06 1.60; O -0.32 -1.66 2.09; O -2.14 -1.68 -0.47; O -0.39 1.86 -2.21; O -0.16 -2.76 -1.90; O 2.66 1.51 -1.64; O -1.19 -0.43 -3.24", "imaginary_wavenumber_cm⁻¹": 239}, "end": {"trapped_electrons": {"of_the_highest_filled_level": "Sn with 4 O has 25% (and gains 0.96 e), In with 5 O has 7% (and gains 0.19 e)", "closest_of_those_metals": "Sn–In at 3.03 Å, against 3.53 in the perfect film"}, "metals_about_the_emptied_site": "In2Sn"}, "end_over_the_start_eV": {"r²SCAN": -0.06, "HSE06": -0.16, "DD-PBE0": -0.15, "HISS": -0.28, "HSE06, relaxed": -0.15}, "barrier_eV": {"r²SCAN": 1.53, "HSE06": 1.68, "DD-PBE0": 1.73, "HISS": 2.18, "HSE06, relaxed": 1.66}, "barrier's_range_across_methods": {"eV": 0.65, "percent_of_their_mean": 37}, "zero-point_change_eV": -0.04, "rates": {"100 °C": {"prefactor_THz": 16.0, "log10_of_the_rate_per_second": {"DD-PBE0": -10.1}}, "250 °C": {"prefactor_THz": 14.0, "log10_of_the_rate_per_second": {"DD-PBE0": -3.5}}, "400 °C": {"prefactor_THz": 13.0, "log10_of_the_rate_per_second": {"DD-PBE0": 0.2}}}, "notes": ["At the saddle, in r²SCAN, HSE06, HISS and relaxed HSE06, the highest filled level lies over the conduction edge or within 0.3 eV of it, so in a larger cell the band may take its electrons."]}], "notes": ["The search went on past any minimum in which its electrons stayed on the same two metals, or in the same lone pair of a Sn, Sb or Ge, and counted that as its own site."]}], "note_on_the_runs": "A run of rough relaxations has up to four, with the time of all and the steps of the longest.", "run_times": ["rough r²SCAN relaxations of a search, in our DFT code, 14 runs (154 atoms): 52 to 1,309 s each on 4 vCPUs (AMD EPYC, Intel Xeon).", "rough r²SCAN bands, with their saddles and descents, in our DFT code, 45 runs (154 atoms): 321 to 4,963 s each on 4 vCPUs (AMD EPYC, Intel Xeon).", "r²SCAN saddle search and single point, in our DFT code, 5 runs (154 atoms): 244 to 423 s each on 8 vCPUs (Intel Xeon).", "single points in HSE06, DD-PBE0, HISS, with the search for lower states, in our DFT code, 3 runs (154 atoms): 616 to 1,579 s each on 16 vCPUs (AMD EPYC, Intel Xeon).", "HSE06 saddle search and single point, in our DFT code, 2 runs (154 atoms): 605 to 779 s each on 16 vCPUs (AMD EPYC).", "r²SCAN relaxation and single point, in our DFT code, 4 runs (154 atoms): 252 to 505 s each on 8 vCPUs (Intel Xeon).", "HSE06 relaxation and single point, in our DFT code, 3 runs (154 atoms): 339 to 526 s each on 16 vCPUs (AMD EPYC, Intel Xeon).", "the whole cell's rough r²SCAN force constants, by finite differences, in our DFT code, 9 runs (154 atoms): 153 to 210 s each on one H100.", "single points in HSE06, DD-PBE0, HISS, with the search for lower states, in our DFT code, 4 runs (154 atoms): 35 to 64 s each on one H100.", "HSE06 saddle search and single point, in our DFT code, 2 runs (154 atoms): 31 to 39 s each on one H100.", "HSE06 relaxation and single point, in our DFT code (154 atoms): 24 s on one H100.", "single points in HSE06, DD-PBE0, HISS, with the search for lower states, in our DFT code (154 atoms): 1,660 s on 32 vCPUs (AMD EPYC).", "single points in r²SCAN, HSE06, DD-PBE0, HISS, with the search for lower states, in our DFT code, 5 runs (154 atoms): 36 to 52 s each on one H100."]}